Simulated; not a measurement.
{"material": "Pnma PtSi(100) on F-43m SiC(111)B", "family": "metals on semiconductors and insulators", "design": {"substrate": "SiC", "film": "PtSi", "fit": 1}, "method": "One abrupt interface between two stoichiometric slabs in vacuum, at 0 K, with the film strained to the substrate. Indices are on the axes of each space group's standard setting. Each crystal was relaxed beforehand in r²SCAN+rVV10 in VASP. The learned potential PET-MAD ranked its faces and endings, and with D3 chose the arrangement, and but for magnetic metals and some other magnets set the film's thinning and inner displacements and each slab's far face, which DFT holds as they are. r²SCAN+rVV10 in our DFT code (PAW, 480 eV, dipole correction) relaxed up to 6 Å on each side of the interface, and the same atoms of each slab alone, for up to three pairs of endings. The values are those of the pair whose joined cell has the lowest energy in that DFT, once their unlike far faces are allowed for. The joined cells have the same atoms, and what one far face costs more than another is taken from single points of the same method, on slabs as wide as one repeat of the ending, which have those far faces, as the potential relaxed them, under the same top. Band edges are those of the unstrained bulk crystals in HSE06, plus any spin–orbit shift, lined up by the atoms' potentials in each slab's middle, and followed to the interface along any field there.", "check_against_measurements": {"summary": "The barriers were compared with published measurements on 249 pairs, whatever face was measured and with a pair's two barriers related by its measured gap, and were 0.45 eV off for electrons and 0.53 for holes (root mean square), with the largest misses on wide gaps. Their differences between two substrates under one metal beat predicting none, though for electrons only narrowly without the gaps of over 5 eV, but those between two metals on one substrate didn't: they were 0.44 eV off against 0.38, though 70% of those measured at 0.2 eV or more had the right sign. The works were compared with those of 62 pairs, mostly from liquid drops on ceramics or glass and then raised by 28% (the median by which the solid metals' calculated surface energies exceed their liquids' measured surface tensions), and were 0.76 J/m² too high on average, most of all on nitrides, SiC and diamond, and their differences were worse than predicting none (1.04 against 0.54 J/m²). The dipole is unchecked. Where two metals' barriers were calculated to differ by 0.65 eV or more, the measured difference was typically a third of that, so a ranking of metals is the calculation's, and may not hold in real contacts. The 25 electron barriers that were calculated at 0.6 eV or less, with 1.5 eV or more for holes, were 0.5 eV too low on average. About a fifth of the library was added after this comparison: most of its magnets, ordered alloys and semimetals, every crystal of over 24 atoms, and those with Pr, Nd or a noble gas. Eleven electron barriers with those metals, seven of them Cr's, were then 0.77 eV off, or 0.43 without Cr on BN, which was 2.2 eV too low. Three more were stopped unfinished.", "properties": {"electron barrier": {"bar": "missed, with an error in a change of substrate of 0.63 eV, against a bar of 0.40 and 1.31 for predicting no change", "least_change_taken_as_resolved": "0.65 eV"}, "hole barrier": {"bar": "missed, with an error in a change of substrate of 0.80 eV, against a bar of 0.40 and 1.71 for predicting no change", "least_change_taken_as_resolved": "0.8 eV"}}, "failed": {"a barrier's change between two metals on one substrate": "an error of 0.44 eV, against a bar of 0.40 and 0.38 for predicting no change", "work of separation": "an error in a change of 1.04 J/m², against a bar of 0.45 and 0.54 for predicting no change"}}, "known_limit": "Against measurements of liquid metals on crystals with a gap, this method's works of separation did worse than predicting no change. They are those of ideal, clean faces, and can be many times the measured ones, above all on diamond, SiC and nitrides. Our DFT code often warns that a k-mesh, which is shifted off Γ, lacks the crystal's symmetry. For 107 bulk crystals with that warning, the HSE06 gaps were within 0.1 eV of VASP's. Its effect on the slabs is untested.", "warnings": ["Nothing tests how far the two crystals would react in time, or whether this interface could be grown. Other faces, endings or oxygen contents can give very different values."], "caution": "Some of these results are doubtful; see the notes after them.", "substrate": {"formula": "SiC", "space_group": "F-43m", "lattice_lengths_A": [4.35, 4.35, 4.35], "face": "(111)B", "cells_in_the_ending": 4, "outer_planes_before_relaxing": "Si, C₄ at 1.9 Å, Si₄ at 2.5 Å", "on_the_relaxed_bare_face": "each element's outermost atom lies at a depth of 0.0 Å for Si and 0.9 Å for C", "hse06_gap_eV": 2.22, "r2scan_rvv10_gap_without_spin_orbit_coupling_eV": 1.68, "spin_orbit_coupling_included": false, "bare_ionisation_energy_eV": 5.88, "bare_electron_affinity_eV": 3.66}, "film": {"formula": "PtSi", "space_group": "Pnma", "lattice_lengths_A": [5.611, 3.606, 5.932], "face": "(100)", "cells_in_the_ending": 1, "outer_planes_before_relaxing": "Si, Pt₂ at 1.0 Å, Si at 2.0 Å, Si at 2.8 Å", "on_the_relaxed_bare_face": "each element's outermost atom lies at a depth of 0.0 Å for Si and 0.8 Å for Pt", "note": "The lattice lengths are the unstrained crystal's, and the bare levels the strained film's.", "bare_work_function_eV": 5.14}, "fit": "3 cells of PtSi(100) on 8 of SiC(111)B, with [001] along [10-1], in 65.6 Å² and 204 atoms; the film is strained by +3.7% and −1.5% in the plane and −0.9% along its normal", "values": {"electron_barrier_eV": 0.95, "hole_barrier_eV": 1.27, "work_of_separation_J_per_m2": 2.95, "shortest_distance_across_A": 1.86, "interface_dipole_eV": 0.54}, "standard_errors": {"electron_barrier_eV": 0.07, "hole_barrier_eV": 0.07, "interface_dipole_eV": 0.07}, "definitions": {"electron_barrier_eV": "The substrate's conduction edge less the Fermi level.", "hole_barrier_eV": "The Fermi level less the substrate's valence edge.", "work_of_separation_J_per_m2": "The energy to part the interface into two relaxed slabs, with the film still strained.", "shortest_distance_across_A": "The shortest distance between an atom of the substrate and one of the film.", "interface_dipole_eV": "How far joining raises the film's levels against the substrate's, from where a common vacuum level puts them.", "standard_errors": "Rough allowances for tied endings, a field in a slab, charge in r²SCAN's bands or a semimetal's gap on the k-mesh. They aren't statistical, and leave out the method's own error."}, "search": ["the learned potential PET-MAD, with D3's dispersion, relaxed 32 placings of 2 pairs of endings, and has a work of separation of 3.16 J/m² for this one", "SiC(111)B is made neutral by a partly filled outer plane, and ends, before relaxing and in 4 cells of its face, in Si, C₄ at 1.9 Å, Si₄ at 2.5 Å", "PtSi ends, before relaxing and in one cell of its face, in Si, Pt₂ at 1.0 Å, Si at 2.0 Å, Si at 2.8 Å"], "other_endings": ["in the same DFT with SiC ending in C₃, Si₄ at 0.6 Å, C₄ at 2.5 Å, which ranks 0.50 J/m² behind: electron barrier 0.56 eV, hole barrier 1.67 eV, dipole −0.85 eV and work of separation 3.37 J/m², with a bare ionisation energy of 7.66 eV for SiC and Si–C nearest across (its joined cell's furthest atom, of Si, moved 1.83 Å; less sure, for a field in a slab, states deep in a bare slab's gap and a rearranged joined cell)"], "bonding": "shortest distance across 1.86 Å (Si–C, the film's atom first); contacts within 1.17 times their covalent radii and 0.7 Å of both atoms' shortest: Si–C 4.6 per nm² at 1.86–1.89 Å, Pt–C 4.6 per nm² at 2.20–2.46 Å, Pt–Si 7.6 per nm² at 2.26–2.46 Å, Si–Si 1.5 per nm² at 2.46 Å", "structure": {"cell_A": [[6.152, 0.0, 0.0], [0.0, 10.656, 0.0], [0.0, 0.0, 50.4]], "symbols": "Si Si Si C C C C Si Si Si Si C C C C Si Si Si Si C C C C Si Si Si Si C C C C Si Si Si Si C C C C Si Si Si Si C C C C Si Si Si Si C C C C Si Si Si Si C C C C Si Si Si Si C C C C Si Si Si Si C C C C Si Si Si Si C C C C Si Si Si Si C C C C Si Si Si Si C C C C Si Si Si Si C C C C Si Si Si Si C C C C Si Si Si Si C C C C Si Si Si Si C C C C Si Si Si Si C C C C Si Si Pt Pt Si Si Pt Pt Si Si Pt Pt Si Si Pt Pt Si Si Pt Pt Si Si Pt Pt Si Si Pt Pt Si Si Pt Pt Si Si Pt Pt Si Si Pt Pt Si Si Pt Pt Si Si Pt Pt Si Si Pt Pt Si Si Pt Pt Si Si Pt Pt Si", "substrate_atoms": 144, "positions_from_the_learned_potential_A": [[4.65, 2.64, 7.51], [0.0, 0.04, 7.51], [1.5, 2.64, 7.51], [1.52, 0.9, 7.79], [0.0, 3.52, 7.79], [4.64, 0.9, 7.8], [3.08, 3.55, 7.75], [0.0, 3.56, 9.67], [1.55, 0.88, 9.67], [3.08, 3.55, 9.76], [4.61, 0.88, 9.68], [3.08, 1.77, 10.31], [1.54, 4.44, 10.31], [0.0, 1.78, 10.33], [4.62, 4.44, 10.31], [1.54, 4.44, 12.21], [3.08, 1.78, 12.21], [4.61, 4.44, 12.21], [0.0, 1.78, 12.21], [4.61, 2.66, 12.84], [6.15, 0.0, 12.84], [1.54, 2.66, 12.84], [3.08, 0.0, 12.84], [0.0, -0.0, 14.72], [4.61, 2.66, 14.72], [3.08, -0.0, 14.72], [1.54, 2.66, 14.72], [0.0, 3.55, 15.35], [1.54, 0.89, 15.35], [3.08, 3.55, 15.35], [4.61, 0.89, 15.35], [1.54, 0.89, 17.23], [0.0, 3.55, 17.23], [4.61, 0.89, 17.23], [3.08, 3.55, 17.23], [1.54, 4.44, 17.86], [3.08, 1.78, 17.86], [4.61, 4.44, 17.86], [0.0, 1.78, 17.86], [3.08, 1.78, 19.74], [1.54, 4.44, 19.74], [0.0, 1.78, 19.74], [4.61, 4.44, 19.74], [0.0, -0.0, 20.37], [4.61, 2.66, 20.37], [3.08, -0.0, 20.37], [1.54, 2.66, 20.37], [4.61, 2.66, 22.25], [3.08, 5.33, 22.25], [1.54, 2.66, 22.25], [0.0, 5.33, 22.25], [1.54, 0.89, 22.88], [0.0, 3.55, 22.88], [4.61, 0.89, 22.88], [3.08, 3.55, 22.88], [6.14, 3.54, 24.78], [1.52, 0.89, 24.78], [3.08, 3.55, 24.77], [4.61, 0.88, 24.77], [3.08, 1.77, 25.39], [1.54, 4.44, 25.38], [6.12, 1.77, 25.44], [4.62, 4.44, 25.43], [1.51, 4.49, 27.25], [3.07, 1.74, 27.26], [4.63, 4.49, 27.34], [6.09, 1.72, 27.37], [4.54, 2.68, 27.99], [3.06, 5.41, 27.82], [1.52, 2.66, 27.8], [0.02, 5.34, 27.94], [1.58, 2.69, 29.58], [1.58, 7.97, 7.51], [3.08, 5.37, 7.51], [4.58, 7.96, 7.51], [4.59, 6.23, 7.79], [3.08, 8.85, 7.79], [1.57, 6.23, 7.8], [6.15, 8.88, 7.75], [3.08, 8.89, 9.67], [4.62, 6.21, 9.67], [0.0, 8.88, 9.76], [1.53, 6.21, 9.68], [0.0, 7.1, 10.31], [4.61, 9.77, 10.31], [3.08, 7.1, 10.33], [1.54, 9.77, 10.31], [4.61, 9.77, 12.21], [0.0, 7.1, 12.21], [1.54, 9.77, 12.21], [3.08, 7.1, 12.21], [1.54, 7.99, 12.84], [3.08, 5.33, 12.84], [4.61, 7.99, 12.84], [0.0, 5.33, 12.84], [3.08, 5.33, 14.72], [1.54, 7.99, 14.72], [0.0, 5.33, 14.72], [4.61, 7.99, 14.72], [3.08, 8.88, 15.35], [4.61, 6.22, 15.35], [6.15, 8.88, 15.35], [1.54, 6.22, 15.35], [4.61, 6.22, 17.23], [3.08, 8.88, 17.23], [1.54, 6.22, 17.23], [6.15, 8.88, 17.23], [4.61, 9.77, 17.86], [0.0, 7.1, 17.86], [1.54, 9.77, 17.86], [3.08, 7.1, 17.86], [6.15, 7.1, 19.74], [4.61, 9.77, 19.74], [3.08, 7.1, 19.74], [1.54, 9.77, 19.74], [3.08, 5.33, 20.37], [1.54, 7.99, 20.37], [0.0, 5.33, 20.37], [4.61, 7.99, 20.37], [1.54, 7.99, 22.25], [0.0, 10.66, 22.25], [4.61, 7.99, 22.25], [3.08, 10.66, 22.25], [4.61, 6.22, 22.88], [3.08, 8.88, 22.88], [1.54, 6.22, 22.88], [6.15, 8.88, 22.88], [3.07, 8.9, 24.76], [4.63, 6.22, 24.76], [0.01, 8.88, 24.76], [1.54, 6.21, 24.74], [0.03, 7.1, 25.37], [4.62, 9.76, 25.38], [3.08, 7.12, 25.32], [1.53, 9.78, 25.41], [4.65, 9.74, 27.27], [0.07, 7.08, 27.27], [1.5, 9.78, 27.32], [3.1, 7.15, 27.16], [1.6, 8.01, 27.87], [6.12, 10.62, 28.01], [4.66, 7.94, 27.8], [3.09, 10.62, 27.86], [4.76, 7.51, 29.63], [4.76, 5.0, 42.89], [6.11, 6.78, 42.05], [2.53, 5.0, 41.94], [3.82, 6.78, 41.08], [0.7, 5.01, 40.34], [5.46, 6.79, 39.23], [3.04, 5.01, 39.14], [1.63, 6.78, 38.27], [4.76, 5.01, 37.45], [6.15, 6.77, 36.47], [2.41, 5.0, 36.42], [3.8, 6.77, 35.44], [0.73, 5.09, 34.69], [5.42, 6.73, 33.61], [2.95, 5.16, 33.61], [1.3, 6.51, 32.24], [4.91, 4.92, 31.87], [0.3, 5.79, 30.16], [2.73, 4.22, 30.98], [2.85, 5.99, 29.57], [4.76, 8.55, 42.89], [6.11, 10.33, 42.05], [2.53, 8.55, 41.94], [3.82, 10.33, 41.08], [0.7, 8.56, 40.34], [5.46, 10.34, 39.23], [3.04, 8.56, 39.14], [1.63, 10.33, 38.27], [4.76, 8.56, 37.45], [6.15, 10.33, 36.47], [2.41, 8.55, 36.42], [3.8, 10.32, 35.44], [0.81, 8.53, 34.52], [5.55, 10.39, 33.75], [2.7, 8.26, 32.95], [1.44, 9.97, 31.88], [4.9, 8.67, 32.18], [5.59, 9.74, 30.18], [1.9, 8.19, 30.03], [3.22, 10.19, 29.68], [4.76, 1.45, 42.89], [6.11, 3.22, 42.05], [2.53, 1.45, 41.94], [3.82, 3.22, 41.08], [0.7, 1.46, 40.34], [5.46, 3.23, 39.23], [3.04, 1.46, 39.14], [1.63, 3.23, 38.27], [4.76, 1.46, 37.45], [6.15, 3.22, 36.47], [2.41, 1.45, 36.42], [3.8, 3.21, 35.44], [0.8, 1.44, 34.67], [5.55, 3.33, 33.82], [3.19, 1.41, 33.79], [1.75, 3.13, 32.99], [4.93, 0.98, 31.78], [0.04, 2.93, 31.2], [2.62, 1.3, 31.12], [4.3, 2.8, 29.86]], "relaxed_positions_A": [[4.65, 2.64, 7.51], [0.0, 0.04, 7.51], [1.5, 2.64, 7.51], [1.52, 0.9, 7.79], [0.0, 3.52, 7.79], [4.64, 0.9, 7.8], [3.08, 3.55, 7.75], [0.0, 3.56, 9.67], [1.55, 0.88, 9.67], [3.08, 3.55, 9.76], [4.61, 0.88, 9.68], [3.08, 1.77, 10.31], [1.54, 4.44, 10.31], [0.0, 1.78, 10.33], [4.62, 4.44, 10.31], [1.54, 4.44, 12.21], [3.08, 1.78, 12.21], [4.61, 4.44, 12.21], [0.0, 1.78, 12.21], [4.61, 2.66, 12.84], [6.15, 0.0, 12.84], [1.54, 2.66, 12.84], [3.08, 0.0, 12.84], [0.0, 0.0, 14.72], [4.61, 2.66, 14.72], [3.08, 0.0, 14.72], [1.54, 2.66, 14.72], [0.0, 3.55, 15.35], [1.54, 0.89, 15.35], [3.08, 3.55, 15.35], [4.61, 0.89, 15.35], [1.54, 0.89, 17.23], [0.0, 3.55, 17.23], [4.61, 0.89, 17.23], [3.08, 3.55, 17.23], [1.54, 4.44, 17.86], [3.08, 1.78, 17.86], [4.61, 4.44, 17.86], [0.0, 1.78, 17.86], [3.08, 1.78, 19.74], [1.54, 4.44, 19.74], [0.0, 1.78, 19.74], [4.61, 4.44, 19.74], [0.0, 0.0, 20.37], [4.61, 2.66, 20.37], [3.08, 0.0, 20.37], [1.54, 2.66, 20.37], [4.61, 2.66, 22.25], [3.08, 5.33, 22.25], [1.54, 2.66, 22.25], [0.0, 5.33, 22.25], [1.54, 0.89, 22.88], [0.0, 3.55, 22.88], [4.61, 0.89, 22.88], [3.08, 3.55, 22.88], [6.14, 3.55, 24.79], [1.52, 0.89, 24.79], [3.08, 3.56, 24.78], [4.61, 0.88, 24.77], [3.08, 1.77, 25.4], [1.54, 4.45, 25.39], [6.13, 1.77, 25.45], [4.61, 4.44, 25.43], [1.52, 4.49, 27.27], [3.07, 1.75, 27.28], [4.62, 4.49, 27.35], [6.09, 1.73, 27.38], [4.54, 2.69, 28.0], [3.06, 5.41, 27.83], [1.52, 2.67, 27.83], [0.01, 5.35, 27.93], [1.58, 2.69, 29.6], [1.58, 7.97, 7.51], [3.08, 5.37, 7.51], [4.58, 7.96, 7.51], [4.59, 6.23, 7.79], [3.08, 8.85, 7.79], [1.57, 6.23, 7.8], [6.15, 8.88, 7.75], [3.08, 8.89, 9.67], [4.62, 6.21, 9.67], [0.0, 8.88, 9.76], [1.53, 6.21, 9.68], [0.0, 7.1, 10.31], [4.61, 9.77, 10.31], [3.08, 7.1, 10.33], [1.54, 9.77, 10.31], [4.61, 9.77, 12.21], [0.0, 7.1, 12.21], [1.54, 9.77, 12.21], [3.08, 7.1, 12.21], [1.54, 7.99, 12.84], [3.08, 5.33, 12.84], [4.61, 7.99, 12.84], [0.0, 5.33, 12.84], [3.08, 5.33, 14.72], [1.54, 7.99, 14.72], [0.0, 5.33, 14.72], [4.61, 7.99, 14.72], [3.08, 8.88, 15.35], [4.61, 6.22, 15.35], [6.15, 8.88, 15.35], [1.54, 6.22, 15.35], [4.61, 6.22, 17.23], [3.08, 8.88, 17.23], [1.54, 6.22, 17.23], [6.15, 8.88, 17.23], [4.61, 9.77, 17.86], [0.0, 7.1, 17.86], [1.54, 9.77, 17.86], [3.08, 7.1, 17.86], [6.15, 7.1, 19.74], [4.61, 9.77, 19.74], [3.08, 7.1, 19.74], [1.54, 9.77, 19.74], [3.08, 5.33, 20.37], [1.54, 7.99, 20.37], [0.0, 5.33, 20.37], [4.61, 7.99, 20.37], [1.54, 7.99, 22.25], [0.0, 10.66, 22.25], [4.61, 7.99, 22.25], [3.08, 10.66, 22.25], [4.61, 6.22, 22.88], [3.08, 8.88, 22.88], [1.54, 6.22, 22.88], [6.15, 8.88, 22.88], [3.07, 8.9, 24.76], [4.63, 6.22, 24.77], [0.0, 8.88, 24.77], [1.54, 6.22, 24.75], [0.03, 7.11, 25.38], [4.62, 9.76, 25.39], [3.08, 7.12, 25.33], [1.53, 9.78, 25.4], [4.65, 9.75, 27.28], [0.06, 7.08, 27.27], [1.5, 9.78, 27.32], [3.09, 7.15, 27.17], [1.59, 8.02, 27.87], [6.12, 10.63, 27.99], [4.66, 7.94, 27.82], [3.08, 10.63, 27.88], [4.77, 7.49, 29.65], [4.8, 4.96, 42.93], [6.15, 6.73, 42.09], [2.57, 4.96, 41.98], [3.87, 6.73, 41.11], [0.75, 4.97, 40.38], [5.5, 6.75, 39.27], [3.08, 4.97, 39.18], [1.68, 6.74, 38.31], [4.8, 4.97, 37.49], [6.2, 6.73, 36.51], [2.45, 4.96, 36.45], [3.85, 6.72, 35.47], [0.76, 5.06, 34.73], [5.43, 6.68, 33.63], [3.01, 5.06, 33.67], [1.33, 6.43, 32.26], [4.91, 4.88, 31.89], [0.3, 5.78, 30.17], [2.73, 4.24, 31.02], [2.82, 5.99, 29.58], [4.8, 8.51, 42.93], [6.15, 10.29, 42.09], [2.57, 8.51, 41.98], [3.87, 10.29, 41.11], [0.75, 8.52, 40.38], [5.5, 10.3, 39.27], [3.08, 8.52, 39.18], [1.68, 10.29, 38.31], [4.8, 8.52, 37.49], [6.2, 10.29, 36.51], [2.45, 8.51, 36.45], [3.85, 10.28, 35.47], [0.82, 8.5, 34.6], [5.56, 10.34, 33.72], [2.66, 8.23, 32.96], [1.4, 9.97, 31.88], [4.88, 8.6, 32.2], [5.6, 9.71, 30.22], [1.89, 8.19, 30.04], [3.2, 10.2, 29.69], [4.8, 1.41, 42.93], [6.15, 3.18, 42.09], [2.57, 1.41, 41.98], [3.87, 3.18, 41.11], [0.75, 1.41, 40.38], [5.5, 3.19, 39.27], [3.08, 1.42, 39.18], [1.68, 3.19, 38.31], [4.8, 1.41, 37.49], [6.2, 3.18, 36.51], [2.45, 1.41, 36.45], [3.85, 3.17, 35.47], [0.83, 1.39, 34.71], [5.61, 3.27, 33.86], [3.22, 1.34, 33.84], [1.79, 3.06, 32.98], [4.9, 0.97, 31.8], [0.03, 2.9, 31.24], [2.61, 1.3, 31.17], [4.29, 2.78, 29.87]], "largest_force_eV_per_A": 0.026}, "notes_on_the_results": {"warnings": ["The slab of SiC carries a field, by which its levels are put 0.49 eV higher at the interface than in its middle. The values are less sure for that.", "Alone, the slab of SiC has states deep in its gap, as a face that isn't fully reconstructed does. Its bare levels, the dipole and the work may therefore be far from a real surface's, and so may the line-up where the crystals hardly bond.", "The joined cell has rearranged, moving an atom of Si in PtSi by 1.3 Å, and another search could end elsewhere.", "Alone, the slab of SiC has rearranged, moving an atom of Si by 2.0 Å. Its bare levels are that slab's, and the work is measured against it.", "The comparison with measurements ranked the pairs of endings by their works of separation less the learned potential's costs of cutting their faces, and wasn't repeated with this ranking."]}, "run_times": ["structure search with the learned potential PET-MAD and D3 (204 atoms): 654 s on 16 vCPUs (Intel Xeon).", "r²SCAN+rVV10 potentials and edges of a bulk crystal in our DFT code (2 atoms): 6 s on 16 vCPUs (Intel Xeon).", "HSE06 band edges of a bulk crystal in our DFT code (2 atoms): 8 s on 16 vCPUs (Intel Xeon).", "r²SCAN+rVV10 relaxation of a slab in our DFT code, 5 runs (60 to 204 atoms): 110 to 711 s each on 16 vCPUs (Intel Xeon).", "r²SCAN+rVV10 single point of a slab in our DFT code, 5 runs (60 to 204 atoms): 106 to 779 s each on 16 vCPUs (Intel Xeon).", "r²SCAN+rVV10 single points of two or three slabs that differ in their far faces, for the ranking, in our DFT code (72 to 80 atoms): 175 s on 16 vCPUs (Intel Xeon).", "HSE06 band edges of SiC, at listed points and over the zone, in our DFT code (2 atoms): 7 s on 16 vCPUs (Intel Xeon)."]}